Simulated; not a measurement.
{"formula": "AgSc6S4", "space_group": "Cmcm", "property": "orbital make-up of the electronic states", "method": {"name": "r²SCAN, with Löwdin's projections of the states", "program": "our DFT code", "known_error": "In our tests on 61 crystals, our DFT code and VASP agreed within 0.05 eV on a centre and 1 point on a share nine times in ten, but another choice of orbitals often changes a share by 10 to 60% of itself, and typically moves a centre by 0.1 eV, or by 0.3 for an early metal's d and 0.7 for a metal's p."}, "notes": ["Our DFT code projects the states on free atoms' orbitals, made orthogonal by Löwdin's method, and our own script averages over energy, so counts and shares are approximate.", "A shell's centre is the mean energy of the middle 80% of its filled states, over all its element's atoms, and its marks are the means around their 10% and 90% points. Its count includes its share of the bonds, so a formally empty shell has one too.", "Energies are from the Fermi level, and states are counted down to −12 eV, or −17 for Sc 3d and S 3p. A shell may have gaps between its marks, so its centre is a mean and needn't be a level. Weight in a distant band can pull a mark far out, and the centre too.", "Densities of states are of both spins, and are converged to about 5%, except beside narrow peaks and in dips. Those at the Fermi level are averaged over about 0.1 eV, so beside a steep edge they take in its tail.", "The rest of the states lies in shells that aren't named, such as most elements' outer s, or in no orbital, as between the atoms. Most metals' empty p shells aren't projected on, so their neighbours' counts and shares take in part of that weight.", "The d shell of Sc is wide enough to take in part of the neighbours' states, so its weight in the filled states and at the Fermi level can be too high."], "values": {"filled_shells": {"Ag 4d": {"electrons_per_atom": 9.7, "centre_eV": -5.26, "lower_mark_eV": -5.6, "upper_mark_eV": -4.9}, "Sc 3d": {"electrons_per_atom": 1.9, "centre_eV": -2.7, "lower_mark_eV": -8.2, "upper_mark_eV": -0.3}, "S 3p": {"electrons_per_atom": 4.7, "centre_eV": -5.56, "lower_mark_eV": -6.8, "upper_mark_eV": -4.5}}, "states_at_the_fermi_level_per_eV_per_atom": 0.54, "mean_states_per_eV_per_atom_in_ranges_from_the_fermi_level": {"−1.5 to 0 eV": 0.53, "−0.3 to 0 eV": 0.51, "0 to 0.3 eV": 0.61, "0 to 1.5 eV": 0.81}, "shares_at_the_fermi_level_percent": {"Sc 3d": 83, "S 3p": 4, "Ag 4d": 1, "the rest": 12}, "states_at_the_fermi_level_per_eV_per_atom_of_its_element": {"Ag 4d": 0.078, "Sc 3d": 0.83, "S 3p": 0.059}}, "structure": {"cell": {"a": 3.666, "b": 12.104, "c": 18.889}, "sites": [["Ag", "4c", 0, 0.1641, 0.25], ["Sc", "4a", 0, 0, 0], ["Sc", "4c", 0, 0.8428, 0.25], ["Sc", "8f", 0, 0.274, 0.0864], ["Sc", "8f", 0, 0.454, 0.6621], ["S", "8f", 0, 0.0891, 0.6228], ["S", "8f", 0, 0.3608, 0.5401]], "relaxed_in": "r²SCAN", "starting_structure": "a guess, made by putting other elements into another crystal's structure, and relaxing or resizing it with learned potentials"}, "ground_state": {"method": "r²SCAN", "program": "our DFT code", "energy_above_hull_meV_per_atom": 0, "magnetic_order": "none"}, "notes_on_the_results": {"notes": ["Within 1.5 eV of the Fermi level the density of states, per eV and atom and averaged over about 0.1 eV, is highest (1.14) at the upper end of that range. Within 1.5 eV of the Fermi level it is lowest (0.21) at the lower end of that range."]}, "run_times": {"this_property": ["Our DFT code, r²SCAN single point with density of states (22 atoms, 300 k-points, 1,444-point k-mesh for the density of states): 1.9 min on 16 vCPUs (AMD EPYC)."]}}